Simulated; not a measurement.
{"formula": "Y(NH3)Br3", "space_group": "P-1", "property": "orbital make-up of the electronic states", "method": {"name": "r²SCAN+rVV10, with Löwdin's projections of the states", "program": "our DFT code", "known_error": "In our tests on 61 crystals, our DFT code and VASP agreed within 0.05 eV on a centre and 1 point on a share nine times in ten, but another choice of orbitals often changes a share by 10 to 60% of itself, and typically moves a centre by 0.1 eV, or by 0.3 for an early metal's d and 0.7 for a metal's p."}, "notes": ["Our DFT code projects the states on free atoms' orbitals, made orthogonal by Löwdin's method, and our own script averages over energy, so counts and shares are approximate.", "A shell's centre is the mean energy of the middle 80% of its filled states, over all its element's atoms, and its marks are the means around their 10% and 90% points. Its count includes its share of the bonds, so a formally empty shell has one too.", "What a shell has below the lowest energy that is counted, as in the 2s bands of N, O and F, is left out, so its count can be short.", "Energies are from the valence-band top, and states are counted down to −12 eV. A shell may have gaps between its marks, so its centre is a mean and needn't be a level. Weight in a distant band can pull a mark far out, and the centre too.", "The shares of the highest filled and the lowest empty state are means over any states that are degenerate with them. Those within 0.3 eV can differ, since a flatter band nearby can outweigh that state.", "The rest of the states lies in shells that aren't named, such as most elements' outer s, or in no orbital, as between the atoms. Most metals' empty p shells aren't projected on, so their neighbours' counts and shares take in part of that weight.", "The d shell of Y is wide enough to take in part of the neighbours' states, so its weight in the filled states can be too high.", "These states are calculated without spin–orbit coupling, which would split Br 4p.", "The remaining notes are on the crystal's structure and ground state.", "The gap in r²SCAN+rVV10 is typically 20 to 30% too narrow, by our tests."], "structure": {"cell": {"a": 7.545, "b": 9.788, "c": 9.778, "alpha": 73.03, "beta": 78.57, "gamma": 77.18}, "sites": [["Y", "2i", 0.0765, 0.2, 0.4446], ["Y", "2i", 0.4034, 0.305, 0.0484], ["N", "2i", 0.2841, 0.2875, 0.5434], ["N", "2i", 0.2949, 0.8004, 0.0481], ["H", "2i", 0.1903, 0.7752, 0.0134], ["H", "2i", 0.2724, 0.3981, 0.5104], ["H", "2i", 0.2646, 0.2614, 0.654], ["H", "2i", 0.271, 0.7672, 0.1586], ["H", "2i", 0.2741, 0.9113, 0.0222], ["H", "2i", 0.4189, 0.2479, 0.5144], ["Br", "2i", 0.086, 0.4372, 0.2025], ["Br", "2i", 0.0977, 0.9537, 0.6796], ["Br", "2i", 0.2399, 0.6682, 0.4291], ["Br", "2i", 0.2171, 0.181, 0.9217], ["Br", "2i", 0.4086, 0.071, 0.2957], ["Br", "2i", 0.4049, 0.5567, 0.8214]], "relaxed_in": "r²SCAN+rVV10", "starting_structure": "a guess, made by putting other elements into another crystal's structure, and relaxing or resizing it with learned potentials"}, "values": {"filled_shells": {"Y 4d": {"electrons_per_atom": 1.3, "centre_eV": -1.8, "lower_mark_eV": -2.8, "upper_mark_eV": -0.7}, "N 2p": {"electrons_per_atom": 4.3, "centre_eV": -4.84, "lower_mark_eV": -6.2, "upper_mark_eV": -1.9}, "H 1s": {"electrons_per_atom": 0.4, "centre_eV": -6.14, "lower_mark_eV": -6.2, "upper_mark_eV": -4.9}, "Br 4p": {"electrons_per_atom": 5.4, "centre_eV": -1.22, "lower_mark_eV": -2.4, "upper_mark_eV": -0.3}}, "shares_within_0.3_eV_of_the_valence_band_top_percent": {"Br 4p": 96, "N 2p": 2, "Y 4d": 1, "the rest": 1}, "shares_within_0.3_eV_of_the_conduction_band_bottom_percent": {"Y 4d": 83, "Br 4p": 10, "H 1s": 1, "the rest": 5}, "shares_of_the_highest_filled_state_percent": {"Br 4p": 96, "N 2p": 2, "Y 4d": 1, "the rest": 1}, "shares_of_the_lowest_empty_state_percent": {"Y 4d": 83, "Br 4p": 10, "H 1s": 1, "the rest": 6}}, "ground_state": {"method": "r²SCAN+rVV10", "program": "our DFT code", "energy_above_hull_meV_per_atom": 2, "magnetic_order": "none"}, "run_times": {"this_property": ["Our DFT code, r²SCAN+rVV10 single point with density of states (32 atoms, 36 k-points, 288-point k-mesh for the density of states): 2.2 min on 16 vCPUs (Intel Xeon)."]}}